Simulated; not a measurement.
{"formula": "Mn2Pd8As", "space_group": "P4/mmm", "property": "orbital make-up of the electronic states", "method": {"name": "r²SCAN, with Löwdin's projections of the states", "program": "our DFT code", "known_error": "In our tests on 61 crystals, our DFT code and VASP agreed within 0.05 eV on a centre and 1 point on a share nine times in ten, but another choice of orbitals often changes a share by 10 to 60% of itself, and typically moves a centre by 0.1 eV, or by 0.3 for an early metal's d and 0.7 for a metal's p."}, "notes": ["Our DFT code projects the states on free atoms' orbitals, made orthogonal by Löwdin's method, and our own script averages over energy, so counts and shares are approximate.", "A shell's centre is the mean energy of the middle 80% of its filled states, over all its element's atoms, and its marks are the means around their 10% and 90% points. Its count includes its share of the bonds, so a formally empty shell has one too.", "Energies are from the Fermi level, and states are counted down to −12 eV, or −17 for As 4s and As 4p. A shell may have gaps between its marks, so its centre is a mean and needn't be a level. Weight in a distant band can pull a mark far out, and the centre too.", "Densities of states are of both spins, and are converged to about 5%, except beside narrow peaks and in dips. Those at the Fermi level are averaged over about 0.1 eV, so beside a steep edge they take in its tail.", "The rest of the states lies in shells that aren't named, such as most elements' outer s, or in no orbital, as between the atoms. Most metals' empty p shells aren't projected on, so their neighbours' counts and shares take in part of that weight.", "The remaining notes are on the crystal's structure and ground state.", "r²SCAN can give a metal moments that are too large, or that the real one lacks, and can choose the wrong order."], "caution": "The crystal's structure or ground state is in some doubt; see the notes after the results.", "values": {"filled_shells": {"Mn 3d": {"electrons_per_atom": 5.4, "centre_eV": -2.91, "lower_mark_eV": -4.5, "upper_mark_eV": -1.1}, "Pd 4d": {"electrons_per_atom": 9.3, "centre_eV": -2.75, "lower_mark_eV": -4.7, "upper_mark_eV": -0.9}, "As 4s": {"electrons_per_atom": 1.6, "centre_eV": -12.27, "lower_mark_eV": -13.0, "upper_mark_eV": -4.8}, "As 4p": {"electrons_per_atom": 3.4, "centre_eV": -5.01, "lower_mark_eV": -6.5, "upper_mark_eV": -1.1}}, "states_at_the_fermi_level_per_eV_per_atom": 0.31, "mean_states_per_eV_per_atom_in_ranges_from_the_fermi_level": {"−1.5 to 0 eV": 1.22, "−0.3 to 0 eV": 0.67, "0 to 0.3 eV": 0.33, "0 to 1.5 eV": 0.28}, "shares_at_the_fermi_level_percent": {"Pd 4d": 58, "Mn 3d": 8, "As 4p": 7, "As 4s": 1, "the rest": 25}, "states_at_the_fermi_level_per_eV_per_atom_of_its_element": {"Mn 3d": 0.15, "Pd 4d": 0.25, "As 4s": 0.047, "As 4p": 0.24}}, "structure": {"cell": {"a": 3.957, "c": 10.755}, "sites": [["Mn", "2g", 0, 0, 0.3232], ["Pd", "2e", 0, 0.5, 0.5], ["Pd", "2h", 0.5, 0.5, 0.3211], ["Pd", "4i", 0, 0.5, 0.1396], ["As", "1c", 0.5, 0.5, 0]], "relaxed_in": "r²SCAN", "starting_structure": "a guess, made by putting other elements into another crystal's structure, and relaxing or resizing it with learned potentials"}, "ground_state": {"method": "r²SCAN", "program": "our DFT code", "energy_above_hull_meV_per_atom": 3, "magnetic_order": "antiferromagnetic", "kind_of_order_is_decided_in_this_method": false}, "notes_on_the_results": {"notes": ["Within 1.5 eV of the Fermi level the density of states, per eV and atom and averaged over about 0.1 eV, is highest (1.97) at the lower end of that range. Within 1.5 eV of the Fermi level it is lowest (0.21) at +0.70 eV.", "The remaining notes are on the crystal's structure and ground state.", "The magnetic order is undecided, since the lowest states are too close to rank with confidence."]}, "run_times": {"this_property": ["Our DFT code, r²SCAN single point with density of states (22 atoms, 243 k-points, 867-point k-mesh for the density of states, spin-polarised): 73 s on 16 vCPUs (AMD EPYC)."]}}